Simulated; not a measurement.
{"property": "nucleation of a metal on a surface: a small cluster, flat against heaped", "metal": "Mn", "atoms": 5, "substrate": "Cu(111)", "series": ["Mn clusters on Cu(111), by the number of atoms", "Clusters of 5 atoms on Cu(111), by the metal", "Clusters of 5 Mn atoms, by the substrate"], "slab": "The slab was cut from the bulk crystal, and its lowest 32 atoms are held. Its cell has 64 atoms.", "method": "Plane-wave PAW DFT, with a dipole correction, a 3×3 k-mesh and 0.15 eV of Gaussian smearing, from which the energies are extrapolated to none. r²SCAN+rVV10 (cutoff 510 eV) chose the structures. RPBE (420 eV) and PBEsol (420 eV) relaxed those again wherever they give a value, with no wider search. Each of these has its own lattice constant. In the DFT code each final energy had a search for lower electronic states with collinear spins, which doesn't try every magnetic order. There is no spin–orbit, zero-point or thermal term, and no vibrations were calculated. The free atom is in each method's lowest state, which needn't be the real atom's.", "search": "The learned potentials PET-MAD-S v1.6.0 and PET-OMat-S v1.0.0 (with D3) relaxed 200 random, grown and altered starts, and any that split or came within 4.3 Å of its periodic image was dropped. r²SCAN+rVV10 at 450 eV on a 2×2 k-mesh shifted off Γ began to relax 14 of their low structures, and went on with 8, of which 3 had the full settings. A potential also chose some of the relaxations' steps, but every structure here ends on DFT's own forces (at most 0.06 eV/Å, or 0.08 in the other relaxed methods).", "definitions": "A cluster is heaped if an atom sits on top of others, or stands over 1.2 Å above one and clearly further from the slab, so an upright one counts. Any other is called flat, and can be tilted, puckered or even three-dimensional. Either may be a saddle. One under which a bond of the slab has parted counts apart, as reacted. Reactions, alloying and defects weren't searched for. But for their difference, the energies are of the lower of flat and heaped, and a positive binding is a gain.", "known_errors": "This method missed our own marks against measurements. In r²SCAN+rVV10, dimers' binding on metals had a median error of 47% (0.09 eV; always guessing the measured median gives 34%), too strong in 6 of 14, with the right sign in 10 of 11 changes over 0.1 eV. Lone atoms' binding, nearly all on metals, had a median error of 26% (0.53 eV; always guessing the measured median gives 15%), too strong in 21 of 26, with the right sign in 48 of 62 changes over 0.1 eV. Whether the flat cluster of six is the lower gave the observed wetting in 50 of 59 pairs, and wrongly said 'wets' in 9 and 'does not wet' in 0, while guessing that metals alone are wetted gets 50. No nitride, silica or passivated face was among these. A search of twice the effort from another seed, on 25 random pairs of this sort, ended over 0.1 eV lower for 8 of 129 structures and as much higher for 1 (by at most 1.2 eV, or 11% of that one's binding against free atoms). It found 6 forms that the first hadn't, and missed 3. With a denser mesh (and a metal one layer thicker) or a wider sheet, the binding per atom of 12 clusters of four against free atoms moved by at most 0.09 eV (2%). Heaped less flat moved by at most 0.11 eV (10% of its mean size), but for one case whose new search missed the lowest heap, by 2.0 eV.", "energies_eV": {"heaped less flat, for the whole cluster (positive if flat is lower)": {"r²SCAN+rVV10": 0.73, "RPBE": 0.42, "PBEsol": 0.53}, "binding per atom, against lone adatoms": {"r²SCAN+rVV10": 0.21, "RPBE": 0.3, "PBEsol": 0.41}, "binding of the last atom, against a lone adatom": {"r²SCAN+rVV10": 0.42, "RPBE": 0.53, "PBEsol": 0.72}, "binding per atom, against free atoms": {"r²SCAN+rVV10": 2.91, "RPBE": 2.34, "PBEsol": 3.26}, "binding against two clusters, of 3 and 2 atoms": {"r²SCAN+rVV10": 0.67, "RPBE": 0.88, "PBEsol": 1.17}}, "agreement_on_the_sign": {"heaped less flat, for the whole cluster (positive if flat is lower)": "all 3 methods agree", "binding per atom, against lone adatoms": "all 3 methods agree"}, "structures_in_r²SCAN+rVV10": {"surface_cell_ang": [[10.07, 0.0], [5.04, 8.72]], "flat": {"shape": "planar", "raised_atoms": 0, "distances_between_neighbours_ang": [2.68, 2.74, 2.76, 2.77, 2.79, 2.84, 2.85], "each_atom's_nearest_in_the_slab_ang": ["Cu 2.47, Cu 2.53, Cu 2.66", "Cu 2.50, Cu 2.53, Cu 2.63", "Cu 2.55, Cu 2.59, Cu 2.62", "Cu 2.42, Cu 2.55, Cu 2.61", "Cu 2.45, Cu 2.56, Cu 2.57"], "heights_over_the_clean_slab's_highest_atom_but_H_ang": [2.07, 2.09, 2.14, 2.03, 2.04], "largest_move_of_a_slab_atom_but_H_ang": 0.14, "bader_charge_e": 1.78, "atoms'_Hirshfeld_moments_muB": [-4.5, 4.5, -4.4, 4.6, 4.6], "moment_of_the_cell_muB": 5.0, "work_function_eV": 3.88, "binding_within_the_cluster_lifted_off_and_frozen_eV": 4.61, "binding_of_that_frozen_cluster_to_the_slab_eV": 9.95, "distance_to_its_periodic_image_ang": 4.5, "atoms_from_its_middle_ang": ["Mn -2.01 0.53 -0.01", "Mn -0.57 -1.86 0.02", "Mn 0.83 0.43 0.07", "Mn 2.28 -1.93 -0.04", "Mn -0.53 2.83 -0.03"], "nearest_slab_atoms_ang": ["Cu 3.35 -2.46 -2.15", "Cu -0.47 4.14 -2.11", "Cu -3.06 -0.28 -2.10", "Cu -1.79 -2.46 -2.08", "Cu 0.78 -2.48 -2.03", "Cu -1.78 1.96 -2.09", "Cu 2.06 -0.27 -2.05", "Cu 0.80 1.93 -2.04", "Cu -0.52 -0.25 -2.07", "Cu 2.06 -4.60 -1.94", "Cu -4.26 1.91 -2.00"]}, "heaped": {"shape": "three-dimensional", "raised_atoms": 1, "distances_between_neighbours_ang": [2.63, 2.63, 2.75, 2.76, 2.79, 2.79, 2.83, 2.84], "each_atom's_nearest_in_the_slab_ang": ["Cu 2.49, Cu 2.54, Cu 2.56", "Cu 2.46, Cu 2.55, Cu 2.63", "Cu 2.46, Cu 2.56, Cu 2.62", "Cu 2.50, Cu 2.54, Cu 2.55", "Cu 4.20"], "heights_over_the_clean_slab's_highest_atom_but_H_ang": [2.05, 2.05, 2.05, 2.05, 3.96], "largest_move_of_a_slab_atom_but_H_ang": 0.1, "bader_charge_e": 1.57, "atoms'_Hirshfeld_moments_muB": [4.5, -4.5, -4.5, 4.5, -4.7], "moment_of_the_cell_muB": -4.7, "work_function_eV": 3.59, "binding_within_the_cluster_lifted_off_and_frozen_eV": 5.42, "binding_of_that_frozen_cluster_to_the_slab_eV": 8.41, "distance_to_its_periodic_image_ang": 6.2, "atoms_from_its_middle_ang": ["Mn -1.24 1.32 -0.38", "Mn 1.51 1.46 -0.38", "Mn -1.50 -1.45 -0.38", "Mn 1.24 -1.32 -0.38", "Mn 0.00 -0.01 1.53"], "nearest_slab_atoms_ang": ["Cu 2.55 2.23 -2.47", "Cu -2.57 -2.20 -2.48", "Cu -1.27 -0.01 -2.48", "Cu 1.26 0.03 -2.48", "Cu -0.01 -2.20 -2.41", "Cu 0.01 2.22 -2.40", "Cu 2.52 -2.17 -2.42", "Cu -2.52 2.21 -2.41", "Cu 3.75 0.02 -2.34", "Cu -3.75 0.01 -2.34"]}}, "lone_adatom": {"binding_against_the_free_atom_eV": {"r²SCAN+rVV10": 2.71, "RPBE": 2.04, "PBEsol": 2.85}, "in_r²SCAN+rVV10": {"each_atom's_nearest_in_the_slab_ang": ["Cu 2.47, Cu 2.47, Cu 2.48"], "heights_over_the_clean_slab's_highest_atom_but_H_ang": [1.95], "largest_move_of_a_slab_atom_but_H_ang": 0.04, "bader_charge_e": 0.59, "atoms'_Hirshfeld_moments_muB": [4.9], "moment_of_the_cell_muB": 5.2, "work_function_eV": 4.1}}, "free_atom's_unpaired_electrons": {"r²SCAN+rVV10": 5.0, "RPBE": 5.0, "PBEsol": 5.0}, "clean_slab_in_r²SCAN+rVV10": {"work_function_eV": 4.93}, "other_runs": "Those of the lone adatom, the clean slab and the other references are in this pair's record of two atoms, and each smaller cluster's in its own.", "run_times": ["search for a cluster's structures on the learned potential PET-MAD-S v1.6.0 (69 atoms): 573 s on 8 vCPUs (AMD EPYC).", "search for a cluster's structures on the learned potential PET-OMat-S v1.0.0 (69 atoms): 293 s on 8 vCPUs (AMD EPYC).", "r²SCAN+rVV10 points of a first look at a cluster (first steps chosen on PET-MAD-S v1.6.0, corrected to them), in the DFT code, 11 runs (69 atoms): 368 to 1,081 s each on 8 vCPUs (AMD EPYC, AMD EPYC 9755, Intel Xeon).", "r²SCAN+rVV10 points of a first look at a cluster (first steps chosen on PET-OMat-S v1.0.0, corrected to them), in the DFT code, 3 runs (69 atoms): 352 to 624 s each on 8 vCPUs (AMD EPYC, Intel Xeon).", "r²SCAN+rVV10 points that relax a cluster (first steps chosen on PET-MAD-S v1.6.0, corrected to them), in the DFT code, 6 runs (69 atoms): 628 to 1,647 s each on 8 vCPUs (AMD EPYC, AMD EPYC 9755, Intel Xeon).", "r²SCAN+rVV10 points that relax a cluster (first steps chosen on PET-OMat-S v1.0.0, corrected to them), in the DFT code, 2 runs (69 atoms): 154 to 348 s each on 8 vCPUs (AMD EPYC 9755, Intel Xeon).", "r²SCAN+rVV10 points that relax a cluster, with the search for lower states (first steps chosen on PET-MAD-S v1.6.0, corrected to them), in the DFT code (69 atoms): 1,619 s on 16 vCPUs (Intel Xeon).", "r²SCAN+rVV10 points that relax a cluster, with the search for lower states (first steps chosen on PET-OMat-S v1.0.0, corrected to them), in the DFT code, 2 runs (69 atoms): 965 to 1,252 s each on 16 vCPUs (AMD EPYC 9R45, Intel Xeon).", "RPBE points that relax a cluster, with the search for lower states (first steps chosen on PET-MAD-S v1.6.0, corrected to them), in the DFT code (69 atoms): 1,724 s on 16 vCPUs (AMD EPYC).", "PBEsol points that relax a cluster, with the search for lower states (first steps chosen on PET-MAD-S v1.6.0, corrected to them), in the DFT code (69 atoms): 1,607 s on 16 vCPUs (Intel Xeon).", "r²SCAN+rVV10 single points of a cluster lifted off its slab, with the search for lower states, in the DFT code, 2 runs (5 atoms): 508 to 693 s each on 8 vCPUs (AMD EPYC 9755).", "RPBE points that relax a cluster, with the search for lower states (first steps chosen on PET-OMat-S v1.0.0, corrected to them), in the DFT code (69 atoms): 1,010 s on 16 vCPUs (Intel Xeon 6975P-C).", "PBEsol points that relax a cluster, with the search for lower states (first steps chosen on PET-OMat-S v1.0.0, corrected to them), in the DFT code (69 atoms): 782 s on 16 vCPUs (Intel Xeon)."]}